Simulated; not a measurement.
{"series": "The ideal strength of hcp crystals in shear on (1 0 -1 0) along [0 0 0 1]", "what_changes": "the crystal", "about": "These values are gathered from the members' own records, and the series may have further members that aren't given here. A pair of members is compared in the methods that have both. The methods disagree on it if two put it in opposite orders, each by more than any stated margin, and it's otherwise too close to tell if one is within that margin. Signs are counted likewise. A percentage is null where the mean size is within the margin. Agreement between methods doesn't show that they're right.", "quantities": [{"quantity": "the peak stress, in GPa", "methods_and_checks": ["The ideal strength is the first peak of the true stress against the engineering strain, along a path that keeps the cell's periodicity and the symmetry that the load leaves. It is an upper bound for a crystal with no defects, and real ones usually fail far below it. Each functional followed its own path in VASP 6.6.1 (a patched build). On the cases calculated so far, the main method missed its check against published measurements, most of them taken from abstracts or at second hand: a crystal's lowest limit in shear differed from the stress at an indenter's first pop-in by 38% (1.9 GPa) at the median of 22 crystals, and was the higher in 12, and the order was right in 83% of the pairs whose measurements differ by over 30%."], "members": [{"member": "hcp Co", "note": "r²SCAN wrongly puts hcp Co 33 meV an atom above fcc, and in it the basal planes gain about 4 meV an atom by pairing up, even with no load. Where the load's symmetry allows, its path falls into that form, so an early peak of its own is probably the functional's fault.", "PBEsol": 8.46, "r2SCAN": 3.96, "RPBE": 5.8}, {"member": "hcp Ru", "r2SCAN": 19.1, "PBEsol": 19.8, "RPBE": 16.9}], "agreement": {"margin": 0.2, "all methods": {"on_each_member's_sign": {"agree": 2, "disagree": 0}, "on_each_pair's_order": {"agree": 1, "disagree": 0}}, "r2SCAN against PBEsol": {"on_each_member's_sign": {"agree": 2, "disagree": 0}, "on_each_pair's_order": {"agree": 1, "disagree": 0}, "mean_difference": -2.6, "mean_absolute_difference_as_percent_of_the_mean_size": 18.4, "mean_absolute_difference_in_changes_between_members_as_percent_of_their_mean_size": 33.5}, "RPBE against PBEsol": {"on_each_member's_sign": {"agree": 2, "disagree": 0}, "on_each_pair's_order": {"agree": 1, "disagree": 0}, "mean_difference": -2.78, "mean_absolute_difference_as_percent_of_the_mean_size": 19.7, "mean_absolute_difference_in_changes_between_members_as_percent_of_their_mean_size": 2.1}}}, {"quantity": "the strain at the peak, in per cent", "methods_and_checks": ["The ideal strength is the first peak of the true stress against the engineering strain, along a path that keeps the cell's periodicity and the symmetry that the load leaves. It is an upper bound for a crystal with no defects, and real ones usually fail far below it. Each functional followed its own path in VASP 6.6.1 (a patched build). On the cases calculated so far, the main method missed its check against published measurements, most of them taken from abstracts or at second hand: a crystal's lowest limit in shear differed from the stress at an indenter's first pop-in by 38% (1.9 GPa) at the median of 22 crystals, and was the higher in 12, and the order was right in 83% of the pairs whose measurements differ by over 30%."], "members": [{"member": "hcp Co", "note": "r²SCAN wrongly puts hcp Co 33 meV an atom above fcc, and in it the basal planes gain about 4 meV an atom by pairing up, even with no load. Where the load's symmetry allows, its path falls into that form, so an early peak of its own is probably the functional's fault.", "PBEsol": 9.7, "r2SCAN": 8.8, "RPBE": 8.8}, {"member": "hcp Ru", "r2SCAN": 14.0, "PBEsol": 13.5, "RPBE": 13.4}], "agreement": {"margin": 2.0, "all methods": {"on_each_member's_sign": {"agree": 2, "disagree": 0}, "on_each_pair's_order": {"agree": 1, "disagree": 0}}, "r2SCAN against PBEsol": {"on_each_member's_sign": {"agree": 2, "disagree": 0}, "on_each_pair's_order": {"agree": 1, "disagree": 0}, "mean_difference": -0.2, "mean_absolute_difference_as_percent_of_the_mean_size": 6.0, "mean_absolute_difference_in_changes_between_members_as_percent_of_their_mean_size": 36.8}, "RPBE against PBEsol": {"on_each_member's_sign": {"agree": 2, "disagree": 0}, "on_each_pair's_order": {"agree": 1, "disagree": 0}, "mean_difference": -0.5, "mean_absolute_difference_as_percent_of_the_mean_size": 4.3, "mean_absolute_difference_in_changes_between_members_as_percent_of_their_mean_size": 21.1}}}]}